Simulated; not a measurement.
{"reaction": "MoO2(acac)2 + C6H5OH → MoO2(OC6H5)(acac) + Hacac", "site": "C6H5OH stands for a phenolic hydroxyl. The surface is an oxidised carbon mask, or a resist.", "what": "Exchange. It breaks Mo–O and H–O, and makes Mo–O and H–O.", "abbreviations": {"Hacac": "acetylacetone (enol), C5H8O2", "acac": "acetylacetonate, C5H7O2"}, "about": "In area-selective deposition, unwanted growth often starts at a few sites or flaws of the surface that should stay bare. This is one first reaction at such a site, of a precursor, a fragment of one, an inhibitor, a co-reactant or a by-product. The second reactant is a small molecule that stands for one site of a surface, and its other groups only cap the bonds that would go on into the solid. It's free in the gas, so it lacks the solid's stiffness, crowding and neighbouring sites, and a cap that bends round and binds can set a value or a trend. Each molecule is taken as a monomer, though some dimerise, as many of Al's do. The entropies and rates are those of two free molecules, so they don't give a chance of sticking to a surface. The reaction was listed by rule, so the same pair may react faster in another way, and its molecules may never have been made. A complex may be held by a cap, and needn't be the lowest. Formulas show which atoms were joined at the start, and no multiple bonds.", "method": {"program": "PySCF 2.15.1, in Gaussian basis sets with density fitting. Elements beyond Kr have scalar-relativistic core potentials, and lighter ones no relativity.", "search": "The learned potential OrbMol-v2 searched each molecule's shapes, conformers and spins. It sought the path from random guesses with the bonds half made, and by drawing the free molecules together, and followed each saddle down on both sides. Isomers of one complex are taken to interconvert freely.", "structures": "The lowest few forms of each molecule and the lowest path's saddles were relaxed in ωB97X-D3(BJ), in def2-TZVP with def2-SVP on C and H. So were that path's intermediates, and the reactants' complex and the deepest one where the potential binds them by over 34 kJ/mol, in one whole spin. That functional also gave the harmonic vibrations (by finite differences), the dipoles, the Mayer bond orders and the Hirshfeld charges, whose free atoms are spherical, spin-restricted Hartree–Fock ones.", "energies": "Single points on those structures in def2-TZVPD, with no counterpoise correction. ωB97M-V is the main method, and each molecule has the spin that is lowest in it. Open shells are unrestricted, and so is a singlet saddle, pair's complex or molecule with a partly filled d shell, where ωB97X-D3(BJ) finds that lower. Those states were tested for stability only in that functional, from which the others start. The d⁰ molecules of Cr, Ru and Os were tested too, unless a doubt says otherwise, but are taken as open shells only where all four functionals prefer that by 8 kJ/mol or more, since exact exchange favours it. Other singlet molecules are restricted and untested. r²SCAN has no exact exchange, and usually puts barriers too low. Spin–orbit coupling is left out, but for the levels of free O, OH and halogen atoms, which are from separate first-order PBE0 runs in our DFT code.", "thermal_terms": "Ideal gases at 1 bar, of rigid rotors with unscaled harmonic vibrations, each in one conformer. The entropy of modes under about 100 cm⁻¹ is damped by Grimme's formula. All the methods share these terms."}, "known_errors": ["Against measurements on small molecules, ωB97M-V missed three of our five marks. Its reaction enthalpies are off by 7 kJ/mol on average (8%) in 27 cases with no transition metal, which passed, and by 20 (24%) in 14 with one, which missed. Its 16 rates of abstraction are off threefold on average, which passed. Its 12 other rates are off twentyfold, and their changes between like cases by 106%, which missed. The worst are its only two of transition metals: Ti(NMe2)4 with NH3 is ten million times too slow, for no known reason, and Fe(CO)4 with H2, which changes spin, 20,000 times too fast. Its 20 activation energies are off by 7 kJ/mol (42%), which missed. In that order CCSD(T), which lacks that Ti case, is off by 6%, 16%, elevenfold, eightfold and 21%. Four more cases have no calculated rate. Nearly all the rates are of silanes and germanes, and none is of Mo, W, Ru, Rh or Ir, nor of an exchange between centres, a silylation, an addition to an oxo or a transfer of O.", "In 47 random cases with a rate, most of them small, a separate search from other random starts gave one over ten times higher in 1 (2%), by 300,000 times, and over ten times lower in 2.", "DFT refines only the potential's lowest saddle for a stage, unless that fails. ", "No site's model was checked against a measurement on a surface. So a small difference between two sites may be chance."], "molecules": {"MoO2(acac)2": {"spin": "singlet", "reacting_bonds": ["Mo–O 2.00 Å, order 0.58; summed over that group's 2 donor atoms, 0.95"], "charges_e": ["Mo +0.93"], "dipole_D": 7.13, "symmetry_number": 2}, "C6H5OH": {"spin": "singlet", "reacting_bonds": ["H–O 0.96 Å, order 0.96"], "dipole_D": 1.35, "symmetry_number": 1}, "MoO2(OC6H5)(acac)": {"spin": "singlet", "reacting_bonds": ["Mo–O 1.90 Å, order 0.86"], "charges_e": ["Mo +0.96"], "dipole_D": 7.18, "symmetry_number": 1}, "Hacac": {"spin": "singlet", "reacting_bonds": ["H–O 1.01 Å, order 0.86"], "dipole_D": 3.23, "symmetry_number": 1}}, "reaction_enthalpy_at_298_K_kJ_mol": {"ωB97M-V": 25.2, "PW6B95-D3(BJ)": 20.4, "PBE0-D3(BJ)": 12.9, "r²SCAN-D4": 17.5, "range": "12.3 kJ/mol, 65% of their mean size", "signs": "agree"}, "of_which_zero_point_kJ_mol": 0.2, "reaction_entropy_at_298_K_J_mol_K": 16.2, "ωB97M-V_reaction_free_energy_at_1_bar_kJ_mol": {"100 °C": 19.5, "200 °C": 18.5, "300 °C": 17.6, "400 °C": 16.9}, "paths": [{"whole_spin": "singlet", "tries": 208, "path": "The lowest found, which DFT didn't confirm whole, so it has no rate. A lower one may exist.", "stages": [{"no_saddle_in_DFT": "The potential has one between the reactants' complex and the products' complex. DFT converged no saddle from it.", "electronic_energy_of_the_potentials_saddle_over_the_free_reactants_kJ_mol": {"ωB97M-V": -8.7, "PW6B95-D3(BJ)": -8.4, "PBE0-D3(BJ)": -10.3, "r²SCAN-D4": -9.9, "range": "1.9 kJ/mol, 20% of their mean size", "signs": "agree"}}], "lowest_complexes_found": [{"what": "the reactants' complex", "enthalpy_over_the_free_reactants_at_298_K_kJ_mol": {"ωB97M-V": -52.6, "PW6B95-D3(BJ)": -51.3, "PBE0-D3(BJ)": -52.7, "r²SCAN-D4": -54.1, "range": "2.8 kJ/mol, 5% of their mean size", "signs": "agree"}, "entropy_at_298_K_J_mol_K": -185.1, "parting": ["Mo–O 1.98 Å, order 0.65; summed over that group's 2 donor atoms, 1.05", "H–O 0.98 Å, order 0.93"], "forming": ["Mo–O 3.82 Å, order 0.00", "H–O 2.81 Å, order 0.00"], "charge_on_the_first_reactants_atoms_e": 0.04}]}], "run_times": ["search over shapes, conformers and spins, with the learned potential OrbMol-v2, 2 runs (29 to 31 atoms): 189 to 237 s each on 16 vCPUs (AMD EPYC).", "ωB97X-D3(BJ) relaxations and vibrations, and single points in four functionals, in PySCF (31 atoms): 3,719 s on 32 vCPUs (AMD EPYC).", "search over shapes, conformers and spins, with the learned potential OrbMol-v2, 2 runs (13 to 15 atoms): 37 to 67 s each on 4 vCPUs (AMD EPYC).", "ωB97X-D3(BJ) relaxations and vibrations, and single points in four functionals, in PySCF (13 atoms): 454 s on 4 vCPUs (Intel Xeon).", "ωB97X-D3(BJ) relaxations and vibrations, and single points in four functionals, in PySCF (29 atoms): 7,265 s on 16 vCPUs (Intel Xeon).", "ωB97X-D3(BJ) relaxations and vibrations, and single points in four functionals, in PySCF (15 atoms): 399 s on 8 vCPUs (AMD EPYC).", "search for a reaction's path, with the learned potential OrbMol-v2 (44 atoms): 4,145 s on 16 vCPUs (AMD EPYC).", "ωB97X-D3(BJ) saddle search and vibrations, and single points in four functionals, in PySCF (44 atoms): 49,641 s on 32 vCPUs (AMD EPYC).", "ωB97X-D3(BJ) relaxation of a complex, its vibrations, and single points in four functionals, in PySCF (44 atoms): 14,003 s on 32 vCPUs (AMD EPYC).", "search for a reaction's path, with the learned potential OrbMol-v2 (44 atoms): 1,742 s on 32 vCPUs (Intel Xeon)."]}